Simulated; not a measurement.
{"title": "Ordered monolayers of R–C≡CH (R = octyl) on bare Ir(111)", "method": "Plane-wave PAW DFT in VASP 6.6.1, at 0 K with no vibrations. rev-vdW-DF2 relaxed the structures, and r²SCAN+rVV10, optB88-vdW and BEEF-vdW are single points on those. The three vdW-DFs use VASP's recommended PAW datasets at 500 eV, and r²SCAN+rVV10 harder ones at 600 eV. The single points have real-space projectors, a dipole correction and on a metal a finer mesh of k-points than the relaxations. Smearing is Gaussian, of 0.15 eV on a metal and otherwise 0.03, and energies are extrapolated to none. At each density, rigid molecules with extended chains were packed from random starts, the learned potential PET-MAD-S with D3 relaxed and varied the best of those, and DFT relaxed the lowest few. The free molecule is the lowest of up to four conformers, with its chain extended.", "known_errors": "This kind of calculation missed our marks against measured monolayers, each of which was compared at its measured density, or else at the one with the lowest energy per molecule. For 33 layers the change of work function was off by 0.5 to 0.6 eV (69 to 87%, by the functional), mostly too negative, which is about as poor as guessing one value. Only 8 of those were measured from a clean face, and there rev-vdW-DF2 was off by 0.4 eV (56%). The tilts of 22 were off by 23° (109%), mostly too large. The thicknesses of 13 were off by 18%, and the densities of 18 by 19%, both mostly too small. The energies are unchecked. A second, harder search of 55 random layers found a packing over 0.1 eV lower for 3 of them, by up to 0.3 eV (16%). It moved their changes of work function, which depend strongly on the packing, by about 0.14 eV (12%) on average, and by up to 1.6 eV. Finer k-points moved 16 layers' energies by at most 0.02 eV (0.3% on average). The layer is a perfect crystal with at most three molecules in its cell, on a flat face. So small a cell can space the heads unevenly, which overstates a layer's crowding. A real layer has disordered chains, domains and pinholes, and may rebuild the face, as thiolates do on Cu, Ag and Au by binding adatoms. The search started from the stated form of the head, with acidic protons free to move, so another form may be lower. No barrier to forming the layer, or to its falling apart, was calculated. The energies leave out the entropy that a gas loses on binding, and any solvent, so they don't by themselves say which density forms. ", "face": {"name": "bare Ir(111)", "made": "The slab was cut from the bulk crystal, with 4 atomic layers. The lowest 2 are held at the bulk's places. It keeps the lattice constants of r²SCAN+rVV10, and was relaxed again in each layer's own cell."}, "molecule": {"formula": "C₁₀H₁₈", "smiles": "C#CCCCCCCCC", "R": "octyl"}, "equation": "R–C≡CH → RCC* + ½ H₂", "notation": "* marks what is on the face, and a negative energy is downhill from the clean face and the gas. A tilt is from the face's normal, and the thickness runs from the clean face's highest atom to each molecule's highest, both other than H, and is averaged over the cell's molecules. The change of work function is that of the vacuum level over the face, against that under the slab.", "layers": [{"molecules_per_nm²": 5.24, "area_per_molecule_Å²": 19.1, "molecules_in_the_cell": 1, "k_points": "10×10", "energy_of_the_equation_per_molecule_eV": {"rev-vdW-DF2": -2.04, "r²SCAN+rVV10": -2.25, "optB88-vdW": -2.11, "BEEF-vdW": -1.56}, "energy_per_area_in_rev-vdW-DF2_eV_per_nm²": -10.7, "change_of_work_function_eV": {"rev-vdW-DF2": -2.62, "r²SCAN+rVV10": -2.67, "optB88-vdW": -2.55, "BEEF-vdW": -2.45}, "work_function_of_the_clean_slab_eV": {"rev-vdW-DF2": 5.79, "r²SCAN+rVV10": 5.64, "optB88-vdW": 5.77, "BEEF-vdW": 5.72}, "tilt_of_each_tail_degrees": [5], "thickness_Å": 12.2, "gauche_bonds_within_the_cell's_tails": 0, "each_molecule's_bonds_to_the_face_Å": ["C–Ir 2.02, C–Ir 2.05, C–Ir 2.05, C–Ir 2.18"], "packings_relaxed_with_the_potential": 50, "DFT's_other_packings_above_it_eV_per_molecule": [0.01, 0.03]}, {"molecules_per_nm²": 4.49, "area_per_molecule_Å²": 22.3, "molecules_in_the_cell": 2, "k_points": "5×9", "energy_of_the_equation_per_molecule_eV": {"rev-vdW-DF2": -2.25, "r²SCAN+rVV10": -2.5, "optB88-vdW": -2.33, "BEEF-vdW": -1.66}, "energy_per_area_in_rev-vdW-DF2_eV_per_nm²": -10.1, "change_of_work_function_eV": {"rev-vdW-DF2": -1.91, "r²SCAN+rVV10": -1.9, "optB88-vdW": -1.86, "BEEF-vdW": -1.76}, "work_function_of_the_clean_slab_eV": {"rev-vdW-DF2": 5.79, "r²SCAN+rVV10": 5.64, "optB88-vdW": 5.77, "BEEF-vdW": 5.72}, "tilt_of_each_tail_degrees": [38, 37], "thickness_Å": 10.1, "gauche_bonds_within_the_cell's_tails": 0, "each_molecule's_bonds_to_the_face_Å": ["C–Ir 2.00, C–Ir 2.07, C–Ir 2.13, C–Ir 2.15, C–Ir 2.17", "C–Ir 1.93, C–Ir 2.17, C–Ir 2.20, C–Ir 2.20, C–Ir 2.26"], "packings_relaxed_with_the_potential": 80, "DFT's_other_packings_above_it_eV_per_molecule": [0.07, 0.13]}, {"molecules_per_nm²": 3.93, "area_per_molecule_Å²": 25.5, "molecules_in_the_cell": 1, "k_points": "9×9", "energy_of_the_equation_per_molecule_eV": {"rev-vdW-DF2": -2.3, "r²SCAN+rVV10": -2.59, "optB88-vdW": -2.36, "BEEF-vdW": -1.72}, "energy_per_area_in_rev-vdW-DF2_eV_per_nm²": -9.0, "change_of_work_function_eV": {"rev-vdW-DF2": -1.88, "r²SCAN+rVV10": -1.88, "optB88-vdW": -1.84, "BEEF-vdW": -1.74}, "work_function_of_the_clean_slab_eV": {"rev-vdW-DF2": 5.78, "r²SCAN+rVV10": 5.63, "optB88-vdW": 5.77, "BEEF-vdW": 5.72}, "tilt_of_each_tail_degrees": [47], "thickness_Å": 9.0, "gauche_bonds_within_the_cell's_tails": 0, "each_molecule's_bonds_to_the_face_Å": ["C–Ir 1.92, C–Ir 2.16, C–Ir 2.20, C–Ir 2.24, C–Ir 2.27"], "packings_relaxed_with_the_potential": 55, "DFT's_other_packings_above_it_eV_per_molecule": [0.05, 0.13]}], "between_the_densities": {"molecules_per_nm²_with_the_lowest_energy_per_molecule": {"rev-vdW-DF2": 3.93, "r²SCAN+rVV10": 3.93, "optB88-vdW": 3.93, "BEEF-vdW": 3.93}, "one_density_is_within_0.05_eV_of_the_lowest_in_every_method": true, "energy_of_each_added_molecule_eV": {"from 3.93 to 4.49 per nm²": {"rev-vdW-DF2": -1.9, "r²SCAN+rVV10": -1.9, "optB88-vdW": -2.1, "BEEF-vdW": -1.2}, "from 4.49 to 5.24 per nm²": {"rev-vdW-DF2": -0.8, "r²SCAN+rVV10": -0.8, "optB88-vdW": -0.8, "BEEF-vdW": -1.0}}, "note": "An added molecule's energy is a small difference between two layers, which magnifies their errors several times."}, "structure_of_one_layer": {"molecules_per_nm²": 4.49, "cell_Å": [[-9.488, -2.348, 0.0], [0.0, -4.695, 0.0], [0.0, 0.0, 36.0]], "atoms_Å": ["Ir -2.71 -3.13 1.00 held", "Ir -1.36 -3.91 3.21 held", "Ir -0.00 -4.69 5.39", "Ir -8.07 -3.13 7.73", "Ir 0.00 -3.13 1.00 held", "Ir -8.13 -6.26 3.21 held", "Ir -6.77 -2.33 5.41", "Ir -5.46 -3.14 7.63", "Ir -1.36 -0.78 1.00 held", "Ir 0.00 -1.57 3.21 held", "Ir -8.13 -4.68 5.43", "Ir -6.74 -5.44 7.58", "Ir -6.78 -5.48 1.00 held", "Ir -5.42 -1.57 3.21 held", "Ir -4.06 -2.33 5.41", "Ir -2.67 -3.16 7.65", "Ir -8.13 -3.13 1.00 held", "Ir -6.78 -3.91 3.21 held", "Ir -5.41 -4.69 5.41", "Ir -4.07 -5.45 8.13", "Ir -5.42 -3.13 1.00 held", "Ir -4.07 -3.91 3.21 held", "Ir -2.71 -4.71 5.46", "Ir -1.36 -0.84 7.69", "Ir -4.07 -5.48 1.00 held", "Ir -2.71 -1.57 3.21 held", "Ir -1.35 -2.35 5.45", "Ir 0.05 -3.14 7.71", "C -4.17 -2.60 9.06", "C -3.58 -3.82 9.49", "C -2.99 -4.20 10.81", "C -2.20 -3.11 11.56", "C -1.49 -3.75 12.75", "C -0.70 -2.80 13.65", "C 0.01 -3.56 14.77", "C 0.84 -2.69 15.71", "C 1.54 -3.51 16.81", "C 2.41 -2.65 17.73", "H -3.82 -4.55 11.46", "H -2.33 -5.07 10.66", "H -1.47 -2.65 10.87", "H -2.88 -2.31 11.89", "H -0.81 -4.54 12.37", "H -2.24 -4.28 13.37", "H -1.38 -2.04 14.09", "H 0.04 -2.24 13.05", "H -0.74 -4.12 15.37", "H 0.66 -4.34 14.32", "H 1.61 -2.14 15.12", "H 0.20 -1.92 16.18", "H 0.78 -4.04 17.40", "H 2.16 -4.29 16.33", "H 3.20 -2.14 17.17", "H 2.89 -3.27 18.51", "H 1.81 -1.88 18.24", "C -0.20 -0.21 9.10", "C 0.89 0.53 9.42", "C 1.62 1.06 10.60", "C 2.33 0.03 11.48", "C 3.18 0.75 12.53", "C 3.88 -0.14 13.54", "C 4.75 0.66 14.51", "C 5.41 -0.17 15.61", "C 6.27 0.66 16.56", "C 6.91 -0.18 17.68", "H 2.37 1.79 10.24", "H 0.89 1.64 11.21", "H 1.59 -0.64 11.96", "H 2.98 -0.60 10.84", "H 2.54 1.48 13.08", "H 3.93 1.36 12.00", "H 4.50 -0.90 13.02", "H 3.13 -0.72 14.12", "H 5.54 1.18 13.93", "H 4.14 1.46 14.97", "H 4.62 -0.69 16.20", "H 6.02 -0.98 15.16", "H 7.06 1.17 15.98", "H 5.65 1.46 17.01", "H 6.14 -0.66 18.30", "H 7.53 0.44 18.34", "H 7.55 -0.97 17.26"]}, "run_times": ["rev-vdW-DF2 relaxation of a molecule in VASP, with the learned potential PET-MAD-S choosing the steps (28 atoms): 249 s on 32 vCPUs (AMD EPYC).", "single points of a molecule in VASP, in rev-vdW-DF2, optB88-vdW, BEEF-vdW (28 atoms): 320 s on 32 vCPUs (AMD EPYC).", "single points of a molecule in VASP, in r²SCAN+rVV10 (28 atoms): 280 s on 32 vCPUs (AMD EPYC).", "rev-vdW-DF2 relaxation of a molecule in VASP, with the learned potential PET-MAD-S choosing the steps (2 atoms): 160 s on 8 vCPUs (AMD EPYC).", "single points of a molecule in VASP, in rev-vdW-DF2, optB88-vdW, BEEF-vdW (2 atoms): 206 s on 8 vCPUs (AMD EPYC).", "single points of a molecule in VASP, in r²SCAN+rVV10 (2 atoms): 183 s on 8 vCPUs (AMD EPYC).", "search over packings with the learned potential PET-MAD-S and D3, 2 runs (39 to 43 atoms): 159 to 224 s each on 16 vCPUs (Intel Xeon).", "rev-vdW-DF2 relaxation in VASP, with the learned potential PET-MAD-S choosing the steps, 13 runs (12 to 43 atoms): 454 to 1,856 s each on 16 vCPUs (AMD EPYC, Intel Xeon).", "single points in VASP, in rev-vdW-DF2, optB88-vdW, BEEF-vdW, 7 runs (12 to 43 atoms): 1,038 to 2,884 s each on 16 vCPUs (AMD EPYC).", "single points in VASP, in r²SCAN+rVV10, 6 runs (12 to 82 atoms): 1,430 to 5,282 s each on 32 vCPUs (AMD EPYC).", "single points in VASP, in rev-vdW-DF2, with spin, 2 runs (39 to 43 atoms): 751 to 971 s each on 16 vCPUs (AMD EPYC, Intel Xeon).", "search over packings with the learned potential PET-MAD-S and D3 (82 atoms): 652 s on 32 vCPUs (AMD EPYC).", "rev-vdW-DF2 relaxation in VASP, with the learned potential PET-MAD-S choosing the steps, 3 runs (82 atoms): 1,643 to 3,023 s each on 32 vCPUs (AMD EPYC, Intel Xeon).", "single points in VASP, in rev-vdW-DF2, optB88-vdW, BEEF-vdW (82 atoms): 2,269 s on 32 vCPUs (Intel Xeon).", "single points in VASP, in rev-vdW-DF2, with spin (82 atoms): 854 s on 32 vCPUs (Intel Xeon)."]}